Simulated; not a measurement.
{"formula": "Cs2EuP2O7", "space_group": "C2/c", "property": "magnetic ground state among collinear orders", "method": {"name": "r²SCAN", "program": "dft", "known_error": "On compounds whose moments are Eu's in our tests, it told rightly whether a magnet has a net moment or is an antiferromagnet in 40 of 65, gave a net moment to 25 of the 51 antiferromagnets, and gave moments to all 6 that have no magnetic order. Its competing phases and elements may have used any of our builds. Put on one zero, their energies agreed within 0.13 meV per atom in nine of ten, but about one magnetic run in fifty ended in another state."}, "notes": ["The moments are spins alone, and a site's is that within a sphere whose radius is about 0.4 of its atom's shortest bond.", "r²SCAN can make the volume of a compound of divalent Eu 5% too small.", "r²SCAN puts europium's filled 4f states too high, so the real gap may be much wider than r²SCAN's."], "caution": "Some of these results are doubtful; see the notes after them.", "values": {"magnetic_order": "ferromagnetic", "kind_of_order_is_decided_in_this_method": false, "net_moment_μB_per_formula_unit": 7.0, "magnetisation_T": 0.39, "site_moments_μB": {"Eu": 6.77}, "list_of_orders": [{"order": "parallel spins", "energy_meV_per_magnetic_atom": 0}, {"order": "spins opposed in none of the Eu–Eu pairs at 6.08 Å, none at 6.10 Å and half at 7.31 Å", "energy_meV_per_magnetic_atom": 0.0}, {"order": "spins opposed in none of the Eu–Eu pairs at 6.08 Å, none at 6.10 Å and all at 7.31 Å", "energy_meV_per_magnetic_atom": 0.1}, {"order": "spins opposed in all of the Eu–Eu pairs at 6.08 Å, half at 6.10 Å and half at 7.31 Å", "energy_meV_per_magnetic_atom": 0.2}]}, "structure": {"cell": {"a": 10.578, "b": 6.079, "c": 13.505, "beta": 106.43}, "sites": [["Cs", "8f", 0.144, 0.2265, 0.6665], ["Eu", "4c", 0.25, 0.25, 0], ["P", "8f", 0.0352, 0.2679, 0.3677], ["O", "4e", 0, 0.172, 0.25], ["O", "8f", 0.0975, 0.2903, 0.1098], ["O", "8f", 0.1059, 0.4868, 0.37], ["O", "8f", 0.121, 0.0854, 0.4284]], "relaxed_in": "r²SCAN", "starting_structure": "a guess, made by putting other elements into another crystal's structure, and relaxing or resizing it with learned potentials"}, "ground_state": {"method": "r²SCAN", "program": "dft", "energy_above_hull_meV_per_atom": 0}, "notes_on_the_results": {"notes": ["By their coarse meshes of k-points, the list's energies can be several meV off.", "The lowest orders that were compared lie within 1 meV per magnetic atom of each other, so in this method the crystal would order only below about 10 K, if at all, unless other pairs of spins couple more strongly.", "Learned potentials relaxed some other structures of this formula and put them higher, and DFT didn't calculate them, so one may still be lower.", "The magnetic order is undecided, since the lowest states are too close to rank with confidence. One of them has opposed spins and no net moment, and the values are for another.", "This is the lowest state found from ten collinear starts. The list's distances and energies, per Eu, are from rougher runs with fewer k-points, on the structure relaxed from parallel spins. With the full k-points, and relaxed only where that promised a gain, the best other state of short period (spins opposed in none of the pairs at 6.08 Å, none at 6.10 Å and all at 7.31 Å) lies 0.1 meV per Eu higher. An order that turns over less often, as with two layers up and two down, or unevenly, as with one spin in four, lies closer to parallel spins, at 0.0 meV per Eu with the full k-points, but isn't counted as the best other state. The gap depends on the order: in r²SCAN and on the same k-points, another state, with opposed spins and no net moment, has a gap that is 0.07 eV wider. The list leaves out further states, from +0.3 up."]}}